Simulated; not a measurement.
{"series": "Diffusion of C along the Σ11 (113)[1-10] symmetric tilt boundary of metals", "what_changes": "the host", "about": "These values are gathered from the members' own records, and the series may have further members that aren't given here. A pair of members is compared in the methods that have both. The methods disagree on it if two put it in opposite orders, each by more than any stated margin, and it's otherwise too close to tell if one is within that margin. Signs are counted likewise. A percentage is null where the mean size is within the margin. Agreement between methods doesn't show that they're right.", "quantities": [{"quantity": "activation energy in the easiest direction, in eV", "methods_and_checks": [{"for": ["Co (fcc)", "Ni (fcc)"], "about": "Each activation energy counts from the lowest state in its own cell, so a boundary that binds the mover can have a higher one than the crystal and still carry more. H, B, C, N and O were made to travel only as interstitials. This sort missed its lab check, of activation energies in metals. Differences between guests in one metal were off by 0.41 eV, or 148% of their measured size. Differences between metals' self-diffusion were off by 0.50 eV, or 54% of their measured size. Most guests' measurements are of the triple product, which includes segregation, and were compared with the route's top over the guest in the perfect crystal. The median of three of our higher-energy boundaries stood for a polycrystal. Each was taken in its easiest direction, though a real polycrystal needs the harder ones too."}, {"for": ["Cu (fcc)", "Mo (bcc)", "Rh (fcc)", "Ag (fcc)", "W (bcc)", "Ir (fcc)", "Au (fcc)"], "about": "r²SCAN forms and saddles in the DFT code, from a learned potential's search, with the other methods as single points on those structures, scaled to their own lattices. They're at 0 K, with one defect in a small periodic cell. Each activation energy counts from the lowest state in its own cell, so a boundary that binds the mover can have a higher one than the crystal and still carry more. H, B, C, N and O were made to travel only as interstitials. This sort missed its lab check, of activation energies in metals. Differences between guests in one metal were off by 0.41 eV, or 148% of their measured size. Differences between metals' self-diffusion were off by 0.50 eV, or 54% of their measured size. Most guests' measurements are of the triple product, which includes segregation, and were compared with the route's top over the guest in the perfect crystal. The median of three of our higher-energy boundaries stood for a polycrystal. Each was taken in its easiest direction, though a real polycrystal needs the harder ones too."}], "members": [{"member": "Co (fcc)"}, {"member": "Ni (fcc)"}, {"member": "Cu (fcc)", "r²SCAN": 1.34, "PBEsol": 1.43, "RPBE": 1.11}, {"member": "Mo (bcc)", "r²SCAN": 1.9, "PBEsol": 2.0, "RPBE": 1.82}, {"member": "Rh (fcc)", "r²SCAN": 1.18, "PBEsol": 1.47, "RPBE": 1.11}, {"member": "Ag (fcc)", "note": "For C as an interstitial, at the boundary: at its highest point along [1-10] the two sides have sheared by 0.4 Å, which one defect couldn't do to a wide boundary, so that barrier may depend on the cell's width.", "r²SCAN": 0.77, "PBEsol": 0.87, "RPBE": 0.6}, {"member": "W (bcc)", "r²SCAN": 1.96, "PBEsol": 2.07, "RPBE": 1.86}, {"member": "Ir (fcc)", "r²SCAN": 0.98, "PBEsol": 1.26, "RPBE": 0.95}, {"member": "Au (fcc)", "note": "For C as an interstitial, at the boundary: at its highest point along [1-10] the two sides have sheared by 0.5 Å, which one defect couldn't do to a wide boundary, so that barrier may depend on the cell's width.", "r²SCAN": 0.6, "PBEsol": 0.73, "RPBE": 0.5}]}, {"quantity": "segregation energy of the lowest state, in eV (negative where it's bound)", "methods_and_checks": [{"for": ["Co (fcc)", "Ni (fcc)"], "about": "Each activation energy counts from the lowest state in its own cell, so a boundary that binds the mover can have a higher one than the crystal and still carry more. H, B, C, N and O were made to travel only as interstitials. This sort missed its lab check, of activation energies in metals. Differences between guests in one metal were off by 0.41 eV, or 148% of their measured size. Differences between metals' self-diffusion were off by 0.50 eV, or 54% of their measured size. Most guests' measurements are of the triple product, which includes segregation, and were compared with the route's top over the guest in the perfect crystal. The median of three of our higher-energy boundaries stood for a polycrystal. Each was taken in its easiest direction, though a real polycrystal needs the harder ones too."}, {"for": ["Cu (fcc)", "Mo (bcc)", "Rh (fcc)", "Ag (fcc)", "W (bcc)", "Ir (fcc)", "Au (fcc)"], "about": "r²SCAN forms and saddles in the DFT code, from a learned potential's search, with the other methods as single points on those structures, scaled to their own lattices. They're at 0 K, with one defect in a small periodic cell. Each activation energy counts from the lowest state in its own cell, so a boundary that binds the mover can have a higher one than the crystal and still carry more. H, B, C, N and O were made to travel only as interstitials. This sort missed its lab check, of activation energies in metals. Differences between guests in one metal were off by 0.41 eV, or 148% of their measured size. Differences between metals' self-diffusion were off by 0.50 eV, or 54% of their measured size. Most guests' measurements are of the triple product, which includes segregation, and were compared with the route's top over the guest in the perfect crystal. The median of three of our higher-energy boundaries stood for a polycrystal. Each was taken in its easiest direction, though a real polycrystal needs the harder ones too."}], "members": [{"member": "Co (fcc)"}, {"member": "Ni (fcc)"}, {"member": "Cu (fcc)", "r²SCAN": -0.75, "PBEsol": -0.79, "RPBE": -0.54}, {"member": "Mo (bcc)", "r²SCAN": -3.07, "PBEsol": -3.05, "RPBE": -2.78}, {"member": "Rh (fcc)", "r²SCAN": -0.3, "PBEsol": -0.41, "RPBE": -0.22}, {"member": "Ag (fcc)", "note": "For C as an interstitial, at the boundary: at its highest point along [1-10] the two sides have sheared by 0.4 Å, which one defect couldn't do to a wide boundary, so that barrier may depend on the cell's width.", "r²SCAN": -0.31, "PBEsol": -0.4, "RPBE": -0.18}, {"member": "W (bcc)", "r²SCAN": -3.57, "PBEsol": -3.54, "RPBE": -3.24}, {"member": "Ir (fcc)", "r²SCAN": -0.56, "PBEsol": -0.66, "RPBE": -0.5}, {"member": "Au (fcc)", "note": "For C as an interstitial, at the boundary: at its highest point along [1-10] the two sides have sheared by 0.5 Å, which one defect couldn't do to a wide boundary, so that barrier may depend on the cell's width.", "r²SCAN": -0.55, "PBEsol": -0.72, "RPBE": -0.43}]}, {"quantity": "activation energy in the easiest direction less the perfect crystal's, in eV", "methods_and_checks": [{"for": ["Co (fcc)", "Ni (fcc)"], "about": "Each activation energy counts from the lowest state in its own cell, so a boundary that binds the mover can have a higher one than the crystal and still carry more. H, B, C, N and O were made to travel only as interstitials. This sort missed its lab check, of activation energies in metals. Differences between guests in one metal were off by 0.41 eV, or 148% of their measured size. Differences between metals' self-diffusion were off by 0.50 eV, or 54% of their measured size. Most guests' measurements are of the triple product, which includes segregation, and were compared with the route's top over the guest in the perfect crystal. The median of three of our higher-energy boundaries stood for a polycrystal. Each was taken in its easiest direction, though a real polycrystal needs the harder ones too."}, {"for": ["Cu (fcc)", "Mo (bcc)", "Rh (fcc)", "Ag (fcc)", "W (bcc)", "Ir (fcc)", "Au (fcc)"], "about": "r²SCAN forms and saddles in the DFT code, from a learned potential's search, with the other methods as single points on those structures, scaled to their own lattices. They're at 0 K, with one defect in a small periodic cell. Each activation energy counts from the lowest state in its own cell, so a boundary that binds the mover can have a higher one than the crystal and still carry more. H, B, C, N and O were made to travel only as interstitials. This sort missed its lab check, of activation energies in metals. Differences between guests in one metal were off by 0.41 eV, or 148% of their measured size. Differences between metals' self-diffusion were off by 0.50 eV, or 54% of their measured size. Most guests' measurements are of the triple product, which includes segregation, and were compared with the route's top over the guest in the perfect crystal. The median of three of our higher-energy boundaries stood for a polycrystal. Each was taken in its easiest direction, though a real polycrystal needs the harder ones too."}], "members": [{"member": "Co (fcc)"}, {"member": "Ni (fcc)"}, {"member": "Cu (fcc)", "r²SCAN": 0.18, "PBEsol": 0.23, "RPBE": 0.05}, {"member": "Mo (bcc)", "r²SCAN": 0.58, "PBEsol": 0.66, "RPBE": 0.58}, {"member": "Rh (fcc)", "r²SCAN": -0.44, "PBEsol": -0.35, "RPBE": -0.43}, {"member": "Ag (fcc)", "note": "For C as an interstitial, at the boundary: at its highest point along [1-10] the two sides have sheared by 0.4 Å, which one defect couldn't do to a wide boundary, so that barrier may depend on the cell's width.", "r²SCAN": -0.08, "PBEsol": -0.07, "RPBE": -0.11}, {"member": "W (bcc)", "r²SCAN": 0.36, "PBEsol": 0.51, "RPBE": 0.39}, {"member": "Ir (fcc)", "r²SCAN": -0.57, "PBEsol": -0.48, "RPBE": -0.54}, {"member": "Au (fcc)", "note": "For C as an interstitial, at the boundary: at its highest point along [1-10] the two sides have sheared by 0.5 Å, which one defect couldn't do to a wide boundary, so that barrier may depend on the cell's width.", "r²SCAN": 0.08, "PBEsol": 0.22, "RPBE": 0.01}]}, {"quantity": "activation energy of that mover's dilute flux in the easiest direction less the perfect crystal's, in eV (with the segregation energy counted)", "methods_and_checks": [{"for": ["Co (fcc)", "Ni (fcc)"], "about": "Each activation energy counts from the lowest state in its own cell, so a boundary that binds the mover can have a higher one than the crystal and still carry more. H, B, C, N and O were made to travel only as interstitials. This sort missed its lab check, of activation energies in metals. Differences between guests in one metal were off by 0.41 eV, or 148% of their measured size. Differences between metals' self-diffusion were off by 0.50 eV, or 54% of their measured size. Most guests' measurements are of the triple product, which includes segregation, and were compared with the route's top over the guest in the perfect crystal. The median of three of our higher-energy boundaries stood for a polycrystal. Each was taken in its easiest direction, though a real polycrystal needs the harder ones too."}, {"for": ["Cu (fcc)", "Mo (bcc)", "Rh (fcc)", "Ag (fcc)", "W (bcc)", "Ir (fcc)", "Au (fcc)"], "about": "r²SCAN forms and saddles in the DFT code, from a learned potential's search, with the other methods as single points on those structures, scaled to their own lattices. They're at 0 K, with one defect in a small periodic cell. Each activation energy counts from the lowest state in its own cell, so a boundary that binds the mover can have a higher one than the crystal and still carry more. H, B, C, N and O were made to travel only as interstitials. This sort missed its lab check, of activation energies in metals. Differences between guests in one metal were off by 0.41 eV, or 148% of their measured size. Differences between metals' self-diffusion were off by 0.50 eV, or 54% of their measured size. Most guests' measurements are of the triple product, which includes segregation, and were compared with the route's top over the guest in the perfect crystal. The median of three of our higher-energy boundaries stood for a polycrystal. Each was taken in its easiest direction, though a real polycrystal needs the harder ones too."}], "members": [{"member": "Co (fcc)"}, {"member": "Ni (fcc)"}, {"member": "Cu (fcc)", "r²SCAN": -0.58, "PBEsol": -0.56, "RPBE": -0.49}, {"member": "Mo (bcc)", "r²SCAN": -2.49, "PBEsol": -2.39, "RPBE": -2.2}, {"member": "Rh (fcc)", "r²SCAN": -0.74, "PBEsol": -0.76, "RPBE": -0.66}, {"member": "Ag (fcc)", "note": "For C as an interstitial, at the boundary: at its highest point along [1-10] the two sides have sheared by 0.4 Å, which one defect couldn't do to a wide boundary, so that barrier may depend on the cell's width.", "r²SCAN": -0.39, "PBEsol": -0.48, "RPBE": -0.29}, {"member": "W (bcc)", "r²SCAN": -3.21, "PBEsol": -3.03, "RPBE": -2.85}, {"member": "Ir (fcc)", "r²SCAN": -1.12, "PBEsol": -1.14, "RPBE": -1.04}, {"member": "Au (fcc)", "note": "For C as an interstitial, at the boundary: at its highest point along [1-10] the two sides have sheared by 0.5 Å, which one defect couldn't do to a wide boundary, so that barrier may depend on the cell's width.", "r²SCAN": -0.47, "PBEsol": -0.5, "RPBE": -0.42}]}]}